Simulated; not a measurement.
{"property": "how strain changes a point defect's energies", "host": "zinc-blende GaSb", "formula": "GaSb", "defect": "Te on a site of Sb paired with Zn on a site of Ga", "symbol": "Te_Sb–Zn_Ga", "method": "Plane-wave PAW DFT, in a supercell of 256 sites with one k-point away from Γ, Gaussian smearing of 0.01 eV and no symmetry, at 0 K and without vibrations, dispersion or spin–orbit coupling. Each charge starts from its own lowest site, structure and spin, which a search of many sites, rebonded shapes and random moves had found in r²SCAN and HSE06, without strain and with an older build. HSE06 relaxed the atoms to 0.005 eV/Å without strain, and to 0.01 at each strain of the series. DD-r²SCAN and r²SCAN each moved the atoms again, without strain. Each method has its own lattice and elastic constants, and its cutoff's middle is 390 eV in HSE06, 450 eV in DD-r²SCAN and 450 eV in r²SCAN. DD-r²SCAN is a dielectric-dependent global hybrid on r²SCAN, whose 6.5% of exact exchange is the inverse of r²SCAN's optical permittivity. Each relaxed cell was searched for lower electronic states. A strained one starts from the unstrained structure and magnetic order, so another form may come lower under strain. Dipoles come from the stress less the perfect supercell's, averaged over the defect's own symmetry.", "known_error": "Against measurements, and as a share of their mean size, HSE06 missed the volumes of 12 dopants in Si, Ge, GaAs and diamond by 20% on average, the pressure shifts of 16 levels in Si, Ge, GaAs and InP by 19%, and the traceless dipoles of 6 defects in Si and diamond by 26%, with every clear sign right. Most of those levels' shifts are largely the band's own. No other host was checked, and so no oxide or nitride.", "definitions": "Strain and stress are positive in tension. The conventional cell's a lies along x and its b in the plane of x and y, and tensors are listed as xx, yy, zz, yz, xz and xy. The elastic dipole is minus the formation energy's slope in the strain, with the atoms' chemical potentials fixed. The relaxation volume is that energy's slope in the pressure, where 1 Å³ is 6.24 meV/GPa. It's the crystal's change of volume at a fixed number of sites. An atom's listed neighbours are only its nearest, and may leave out bonds that are over about a tenth longer. Under biaxial strain the crystal is a film on the named plane with a free face, and under uniaxial stress a bar along the named direction with free sides, both by linear elasticity. Slopes are for the printed orientation under each equivalent plane or direction. The series takes at each sign the one that lowers the energy most, as if the defect could turn.", "notes": [], "host_crystal": {"space_group": "F-43m", "a_b_c_Å": {"HSE06": [6.141, 6.141, 6.141], "DD-r²SCAN": [6.122, 6.122, 6.122], "r²SCAN": [6.132, 6.132, 6.132]}, "volume_per_atom_Å3": {"HSE06": 28.94, "DD-r²SCAN": 28.68, "r²SCAN": 28.82}, "bulk_modulus_GPa": {"HSE06": 54, "DD-r²SCAN": 55, "r²SCAN": 54}, "elastic_constants_in_HSE06_GPa": {"C11": 87, "C12": 37, "C44": 44}, "band_gap_eV": {"HSE06": 0.73, "DD-r²SCAN": 0.73, "r²SCAN": 0.42}, "gap_under_pressure_meV_per_GPa": {"HSE06": 153.1, "DD-r²SCAN": 145.1, "r²SCAN": 141.1}}, "states": [{"charge": 0, "net_spin_μB": 0, "structure_in_HSE06": {"point_group_within_0.04_Å": "3m", "in_words": "One Zn has 3 Sb at 2.62 Å and 1 Te at 2.75 Å, and lies on a site of Ga, which in the perfect crystal has 4 neighbours at a mean 2.66 Å. One Te has 3 Ga at 2.73 Å and 1 Zn at 2.75 Å, and lies on a site of Sb, which in the perfect crystal has 4 neighbours at a mean 2.66 Å.", "nearest_atoms_Å": ["Te 0.80 -0.80 0.80", "Zn -0.80 0.80 -0.80", "Sb -2.28 2.28 0.78", "Sb -2.28 -0.78 -2.28", "Sb 0.78 2.28 -2.28", "Ga -0.79 -2.37 2.37", "Ga 2.37 0.79 2.37", "Ga 2.37 -2.37 -0.79"]}, "Bader_charges_and_volumes_in_HSE06": "Zn +0.43 e and 18.4 Å³; Te -0.61 e and 40.5 Å³; the perfect host's Ga +0.44 e and 20.6 Å³; the perfect host's Sb -0.44 e and 37.3 Å³", "elastic_dipole_eV": {"HSE06": [0.6, 0.6, 0.6, 0.1, -0.1, 0.1], "DD-r²SCAN": [0.5, 0.5, 0.5, 0.1, -0.1, 0.1], "r²SCAN": [0.4, 0.4, 0.4, 0.1, -0.1, 0.1]}, "relaxation_volume_Å3": {"HSE06": 1.8, "DD-r²SCAN": 1.4, "r²SCAN": 1.2}, "slopes_of_the_formation_energy": {"meV_per_%_of_biaxial_strain": {"(0 0 1), (0 1 0), (1 0 0)": {"HSE06": -7, "DD-r²SCAN": -5, "r²SCAN": -4}}, "meV_per_%_of_strain_under_uniaxial_stress": {"[1 1 0], [1 0 -1], [0 1 1]": {"HSE06": -5, "DD-r²SCAN": -4, "r²SCAN": -3}, "[1 -1 0], [0 1 -1], [1 0 1]": {"HSE06": -2, "DD-r²SCAN": -1, "r²SCAN": -1}}}}], "agreement_of_the_methods": "Each of the defect's volumes and slopes has 3 methods. Of the 1 that aren't close to zero, they agree on every sign, and their range is a median 37% of the largest size.", "series_in_HSE06": {"hydrostatic_pressure": {"volume_change_%": [-1.5, 0.0, 1.5], "pressure_GPa": [0.83, 0.0, -0.77], "band_gap_eV": [0.858, 0.734, 0.612], "charge_0": {"change_in_formation_energy_meV": [9, 0, -10], "mean_distance_from_Zn_to_its_3_nearest_Sb_Å": [2.608, 2.621, 2.634], "mean_distance_from_Te_to_its_3_nearest_Ga_Å": [2.717, 2.732, 2.746]}}, "biaxial_strain_on_(0 0 1)_unless_another_is_named": {"strain_%": [-2.0, -1.0, 0.0, 1.0, 2.0], "stress_GPa": [-2.0, -0.96, 0.0, 0.9, 1.73], "volume_change_per_unit_strain": 1.16, "band_gap_eV": [0.836, 0.788, 0.734, 0.565, 0.399], "charge_0": {"change_in_formation_energy_meV": [8, 6, 0, -9, -20], "mean_distance_from_Zn_to_its_3_nearest_Sb_Å": [2.601, 2.611, 2.621, 2.631, 2.642], "mean_distance_from_Te_to_its_3_nearest_Ga_Å": [2.709, 2.72, 2.732, 2.743, 2.755]}}, "uniaxial_stress_along_[1 1 0]_unless_another_is_named": {"strain_%": [-1.0, 0.0, 1.0], "stress_GPa": [-0.93, 0.0, 0.88], "volume_change_per_unit_strain": 0.56, "band_gap_eV": [0.717, 0.734, 0.653], "charge_0": {"direction": ["[1 -1 0]", null, "[1 1 0]"], "change_in_formation_energy_meV": [1, 0, -5], "mean_distance_from_Zn_to_its_3_nearest_Sb_Å": [2.618, 2.621, 2.628], "mean_distance_from_Te_to_its_3_nearest_Ga_Å": [2.728, 2.732, 2.739]}}}, "run_times": ["HSE06 relaxation and search for lower states of the perfect supercell, in the DFT code (256 atoms): 101 s on one H100.", "HSE06 relaxation and search for lower states, in the DFT code (256 atoms): 114 s on one H100.", "HSE06 relaxations and searches for lower states under strain of the perfect supercell, in the DFT code, 4 runs (256 atoms): 193 to 376 s each on one H100.", "HSE06 relaxations and searches for lower states under strain, in the DFT code (256 atoms): 790 s on one H100.", "DD-r²SCAN relaxation and search for lower states of the perfect supercell, in the DFT code (256 atoms): 137 s on one H100.", "DD-r²SCAN relaxation and search for lower states, in the DFT code (256 atoms): 137 s on one H100.", "r²SCAN relaxation and search for lower states of the perfect supercell, in the DFT code (256 atoms): 336 s on 32 vCPUs (Intel Xeon).", "r²SCAN relaxation and search for lower states, in the DFT code (256 atoms): 641 s on 32 vCPUs (AMD EPYC 9755)."]}